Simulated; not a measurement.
{"title": "As (adatom) + Sb (top layer) → As (top layer) + Sb (adatom), on GaSb(110)", "sort": "incorporation of an adatom", "process": "epitaxy on GaSb from the vapour, or its doping, pretreatment or contamination", "equation": "As (adatom) + Sb (top layer) → As (top layer) + Sb (adatom)", "surface": "GaSb(110): unreconstructed, and the face of cleavage rather than the usual one of growth. It is clean.", "series": [{"series": "incorporation of an adatom, as the crystal changes (dopant: As; its sublattice: anion sites; face: (110); cover: none)", "what_changes": "the crystal", "here": "GaSb"}, {"series": "incorporation of an adatom, as the dopant changes (its sublattice: anion sites; crystal: GaSb; face: (110); cover: none)", "what_changes": "the dopant", "here": "As"}], "method": {"slab": "The slab has 5 atomic layers, and was built at the bulk's r²SCAN+rVV10 lattice constants. Its lowest layer is held, as is the underside's ending of H. The top's reconstruction and cover were chosen, and weren't tested against others. For this record DFT relaxed all but the 24 held atoms of the slab's 73 (Ga₃₀Sb₃₀AsH₁₂), in a periodic cell of 12.95 by 12.21 Å at 90° (1.58 nm²) that is 25 Å high.", "dft": "Plane-wave PAW DFT in our DFT code, with a cutoff of 510 eV (around which the plane waves fade out), a 2×2 mesh of k-points shifted from Γ by 0.5 and 0.5 of a step, Gaussian smearing of 0.02 eV and a dipole correction. Structures were converged on r²SCAN+rVV10's own forces, to 0.03 eV/Å unless a doubt says otherwise, by our optimiser, in which a learned potential only chooses the next point. Each energy is then a single point with a search for lower electronic states, magnetic ones included. The values in HSE06-D3(BJ), rev-vdW-DF2 and RPBE are such single points on r²SCAN+rVV10's structures, and not those methods' own minima or saddles. RPBE has no dispersion term, so can put a state that dispersion binds, as it does a large adsorbed molecule, far too high.", "search": "Where a state's sites or forms were searched, that was done with the potential PET-MAD (PET-MAD-S 1.6, learned from r²SCAN without spin), with D3(BJ) added. DFT relaxed the lowest few, and its lowest is given, passing over any that were seen to have split or swapped atoms. A lower form may exist.", "warnings": "The optimiser's points go through the program's interface for dynamics, which can warn of a trajectory's energy whenever the search jumps to an unrelated structure. A real change of electronic state at a given structure shows against its single point, and is then listed as a doubt."}, "known_errors": ["This sort of energy hasn't been checked against measurements.", "On our structures, mostly of non-metals, VASP's single points repeated 133 of r²SCAN+rVV10's barriers to 0.008 eV on average (1% of their mean size), and 159 reaction energies to 0.012 eV (1%). A finer k-mesh moved such values by under 0.01 eV on average (under 1%), and by 0.17 eV at most.", "Energies are electronic ones, extrapolated to no smearing, with no zero-point, thermal or entropy terms and no spin–orbit coupling. They hold for this slab and coverage, and the slab's size wasn't varied for this case."], "doubts": ["Some of these results are doubtful; see the notes after them."], "values": [{"quantity": "incorporation energy", "definition": "The change in energy as an adatom of As and one Sb atom of the top layer swap roles, which is negative where that is favoured. Each adatom is in the lowest place that was found near the site, other than those in which it enters the lattice, which can be lower. No path between the two was calculated.", "eV": {"r²SCAN+rVV10": -0.27, "HSE06-D3(BJ)": -0.26, "rev-vdW-DF2": -0.25, "RPBE": -0.28}, "agreement": "The slab's 3 methods with dispersion agree on the sign, and span 0.02 eV, or 7% of r²SCAN+rVV10's value. RPBE, without dispersion, has the same sign as r²SCAN+rVV10."}], "states": {"about": "All of these are r²SCAN+rVV10's, unless a key names another method. An atom's number is its place in the cell, and a bonded neighbour is any atom within about 1.3 times the sum of the covalent radii, which at a saddle can be a mere contact. Atoms' moments are Hirshfeld's. A slab's gap and edges are those of the whole thin slab at its k-points, surface states and underside included, so they aren't the material's own. Those points omit Γ, so they can overstate even the slab's gap, and serve only to compare states. The dipole is the whole cell's, and is positive where its positive end is on top.", "each": [{"state": "As as an adatom", "formula": "Ga₃₀Sb₃₀AsH₁₂", "forms_relaxed_by_dft": 6, "bonded_neighbours_Å": {"As73": "Ga8 2.37, Sb5 2.63", "Sb4": "Ga8 2.61, Ga7 2.61, Ga16 2.67"}, "bader_charges_e": {"As73": -0.34, "Sb4": -0.26}, "moments_muB": {"cell": 1.0, "As73": 0.66}, "gap_eV": {"r²SCAN+rVV10": 0.85, "HSE06-D3(BJ)": 1.21}, "band_edges_from_the_vacuum_eV": {"r²SCAN+rVV10": {"highest_filled": -5.11, "lowest_empty": -4.26}, "HSE06-D3(BJ)": {"highest_filled": -5.25, "lowest_empty": -4.04}}, "dipole_e_Å": -0.02, "positions_Å": "Sb4 2.28 4.23 16.31; Sb5 6.83 4.07 16.39; Ga7 0.16 5.56 15.53; Ga8 4.19 5.94 15.84; Ga16 2.15 3.02 13.93; As73 6.00 6.39 17.30"}, {"state": "As in the top layer, and the Sb atom that it displaced as an adatom nearby", "formula": "Ga₃₀Sb₃₀AsH₁₂", "forms_relaxed_by_dft": 8, "bonded_neighbours_Å": {"Sb73": "Ga9 2.57, Sb6 2.85", "As4": "Ga7 2.41, Ga8 2.42, Ga16 2.48"}, "bader_charges_e": {"Sb73": -0.07, "As4": -0.63}, "moments_muB": {"cell": 1.0, "Sb73": 0.69}, "gap_eV": {"r²SCAN+rVV10": 0.9, "HSE06-D3(BJ)": 1.22}, "band_edges_from_the_vacuum_eV": {"r²SCAN+rVV10": {"highest_filled": -5.02, "lowest_empty": -4.12}, "HSE06-D3(BJ)": {"highest_filled": -5.16, "lowest_empty": -3.94}}, "dipole_e_Å": 0.01, "positions_Å": "As4 2.36 4.27 16.08; Sb6 -1.74 4.07 16.38; Ga7 0.33 5.43 15.50; Ga8 4.35 5.50 15.47; Ga9 -4.54 5.97 15.90; Ga16 2.18 3.01 13.95; Sb73 -2.59 6.57 17.46"}]}, "notes_on_the_results": {"doubts": ["As DFT relaxed the state “As as an adatom”, Sb4–As73 parted.", "As DFT relaxed the state “As in the top layer, and the Sb atom that it displaced as an adatom nearby”, Ga7–Sb73 parted."]}, "run_times": ["relaxations with the learned potential PET-MAD and D3(BJ), 2 runs (73 atoms): 59 to 78 s each on 8 vCPUs (AMD EPYC).", "r²SCAN+rVV10 relaxation in our DFT code, with the learned potential PET-MAD choosing the steps, 14 runs (73 atoms): 199 to 1,368 s each on 16 vCPUs (AMD EPYC, Intel Xeon).", "r²SCAN+rVV10 single point in our DFT code, with a search for lower electronic states, 14 runs (73 atoms): 138 to 498 s each on 16 vCPUs (AMD EPYC, Intel Xeon).", "rev-vdW-DF2 single point in our DFT code, with a search for lower electronic states, 2 runs (73 atoms): 111 to 153 s each on 16 vCPUs (AMD EPYC).", "RPBE single point in our DFT code, with a search for lower electronic states, 2 runs (73 atoms): 126 to 153 s each on 16 vCPUs (AMD EPYC, Intel Xeon).", "HSE06-D3(BJ) single point in our DFT code, with a search for lower electronic states (73 atoms): 401 s on 32 vCPUs (AMD EPYC).", "HSE06-D3(BJ) single point in our DFT code, with a search for lower electronic states (73 atoms): 25 s on one H100."]}